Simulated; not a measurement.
{"series": "Grain boundaries in Si (diamond): twist on (111)", "what_changes": "the twist angle", "about": "These values are gathered from the members' own records, and the series may have further members that aren't given here. A pair of members is compared in the methods that have both. The methods disagree on it if two put it in opposite orders, each by more than any stated margin, and it's otherwise too close to tell if one is within that margin. Signs are counted likewise. A percentage is null where the mean size is within the margin. Agreement between methods doesn't show that they're right.", "quantities": [{"quantity": "the boundary's energy, in J/m²", "methods_and_checks": [{"for": ["21.8°, Σ21 (111) twist boundary", "27.8°, Σ13 (111) twist boundary", "32.2°, Σ39 (111) twist boundary", "38.2°, Σ7 (111) twist boundary"], "about": "DFT at 0 K in the DFT code, on the lowest form that a search with potentials found, but for any that was set aside. r²SCAN relaxed it, and HSE06 and PBEsol are single points, scaled to their own bulk volumes. The parted faces keep the boundary's repeat, with no larger reconstruction, and may keep part of the boundary. A larger repeat or a further search may find a weaker cut. Our energies of semiconductors' boundaries have no lab check, as we found no usable measurement in Si or Ge."}, {"for": ["60°, Σ3 (111)[1-10] symmetric tilt boundary"], "about": "DFT at 0 K in the DFT code, on the lowest form that a search with potentials found, but for any that was set aside. r²SCAN relaxed it, and HSE06 and PBEsol are single points, scaled to their own bulk volumes. The parted faces keep the boundary's repeat, or a small multiple of it, with no larger reconstruction, and may keep part of the boundary. A larger repeat or a further search may find a weaker cut. Our energies of semiconductors' boundaries have no lab check, as we found no usable measurement in Si or Ge."}], "members": [{"member": "21.8°, Σ21 (111) twist boundary", "r²SCAN": 0.607, "HSE06": 0.604, "PBEsol": 0.526}, {"member": "27.8°, Σ13 (111) twist boundary", "r²SCAN": 0.611, "HSE06": 0.607, "PBEsol": 0.511}, {"member": "32.2°, Σ39 (111) twist boundary", "r²SCAN": 0.617, "HSE06": 0.613, "PBEsol": 0.517}, {"member": "38.2°, Σ7 (111) twist boundary", "note": "The grains are distorted even in their middles (an atom's neighbours lie up to 0.13 Å from their places), so the two boundaries interact. ", "r²SCAN": 0.588, "HSE06": 0.584, "PBEsol": 0.509}, {"member": "60°, Σ3 (111)[1-10] symmetric tilt boundary", "r²SCAN": 0.018, "HSE06": 0.025, "PBEsol": 0.006}], "agreement": {"margin": 0.02, "all methods": {"on_each_member's_sign": {"agree": 4, "disagree": 0, "too_close_to_tell": 1}, "on_each_pair's_order": {"agree": 4, "disagree": 0, "too_close_to_tell": 6}}, "HSE06 against r²SCAN": {"on_each_member's_sign": {"agree": 4, "disagree": 0, "too_close_to_tell": 1}, "on_each_pair's_order": {"agree": 6, "disagree": 0, "too_close_to_tell": 4}, "mean_difference": -0.0016, "mean_absolute_difference_as_percent_of_the_mean_size": 0.9, "mean_absolute_difference_in_changes_between_members_as_percent_of_their_mean_size": 1.9}, "PBEsol against r²SCAN": {"on_each_member's_sign": {"agree": 4, "disagree": 0, "too_close_to_tell": 1}, "on_each_pair's_order": {"agree": 4, "disagree": 0, "too_close_to_tell": 6}, "mean_difference": -0.0744, "mean_absolute_difference_as_percent_of_the_mean_size": 15.2, "mean_absolute_difference_in_changes_between_members_as_percent_of_their_mean_size": 16.1}}}, {"quantity": "the work of separation, in J/m²", "methods_and_checks": [{"for": ["21.8°, Σ21 (111) twist boundary", "27.8°, Σ13 (111) twist boundary", "32.2°, Σ39 (111) twist boundary", "38.2°, Σ7 (111) twist boundary"], "about": "DFT at 0 K in the DFT code, on the lowest form that a search with potentials found, but for any that was set aside. r²SCAN relaxed it, and HSE06 and PBEsol are single points, scaled to their own bulk volumes. The parted faces keep the boundary's repeat, with no larger reconstruction, and may keep part of the boundary. A larger repeat or a further search may find a weaker cut. Our energies of semiconductors' boundaries have no lab check, as we found no usable measurement in Si or Ge."}, {"for": ["60°, Σ3 (111)[1-10] symmetric tilt boundary"], "about": "DFT at 0 K in the DFT code, on the lowest form that a search with potentials found, but for any that was set aside. r²SCAN relaxed it, and HSE06 and PBEsol are single points, scaled to their own bulk volumes. The parted faces keep the boundary's repeat, or a small multiple of it, with no larger reconstruction, and may keep part of the boundary. A larger repeat or a further search may find a weaker cut. Our energies of semiconductors' boundaries have no lab check, as we found no usable measurement in Si or Ge."}], "members": [{"member": "21.8°, Σ21 (111) twist boundary", "r²SCAN": 2.74, "HSE06": 2.78, "PBEsol": 2.62}, {"member": "27.8°, Σ13 (111) twist boundary", "r²SCAN": 2.61, "HSE06": 2.66, "PBEsol": 2.46}, {"member": "32.2°, Σ39 (111) twist boundary", "r²SCAN": 2.69, "HSE06": 2.75, "PBEsol": 2.65}, {"member": "38.2°, Σ7 (111) twist boundary", "note": "The grains are distorted even in their middles (an atom's neighbours lie up to 0.13 Å from their places), so the two boundaries interact. ", "r²SCAN": 2.76, "HSE06": 2.81, "PBEsol": 2.64}, {"member": "60°, Σ3 (111)[1-10] symmetric tilt boundary", "r²SCAN": 2.9, "HSE06": 2.92, "PBEsol": 2.72}], "agreement": {"margin": 0.04, "all methods": {"on_each_member's_sign": {"agree": 5, "disagree": 0}, "on_each_pair's_order": {"agree": 7, "disagree": 0, "too_close_to_tell": 3}}, "HSE06 against r²SCAN": {"on_each_member's_sign": {"agree": 5, "disagree": 0}, "on_each_pair's_order": {"agree": 8, "disagree": 0, "too_close_to_tell": 2}, "mean_difference": 0.044, "mean_absolute_difference_as_percent_of_the_mean_size": 1.6, "mean_absolute_difference_in_changes_between_members_as_percent_of_their_mean_size": 13.8}, "PBEsol against r²SCAN": {"on_each_member's_sign": {"agree": 5, "disagree": 0}, "on_each_pair's_order": {"agree": 7, "disagree": 0, "too_close_to_tell": 3}, "mean_difference": -0.122, "mean_absolute_difference_as_percent_of_the_mean_size": 4.5, "mean_absolute_difference_in_changes_between_members_as_percent_of_their_mean_size": 47.7}}}, {"quantity": "the excess volume, in Å³/Å²", "methods_and_checks": [{"for": ["21.8°, Σ21 (111) twist boundary", "27.8°, Σ13 (111) twist boundary", "32.2°, Σ39 (111) twist boundary", "38.2°, Σ7 (111) twist boundary"], "about": "DFT at 0 K in the DFT code, on the lowest form that a search with potentials found, but for any that was set aside. r²SCAN relaxed it, and HSE06 and PBEsol are single points, scaled to their own bulk volumes. The parted faces keep the boundary's repeat, with no larger reconstruction, and may keep part of the boundary. A larger repeat or a further search may find a weaker cut. Our energies of semiconductors' boundaries have no lab check, as we found no usable measurement in Si or Ge."}, {"for": ["60°, Σ3 (111)[1-10] symmetric tilt boundary"], "about": "DFT at 0 K in the DFT code, on the lowest form that a search with potentials found, but for any that was set aside. r²SCAN relaxed it, and HSE06 and PBEsol are single points, scaled to their own bulk volumes. The parted faces keep the boundary's repeat, or a small multiple of it, with no larger reconstruction, and may keep part of the boundary. A larger repeat or a further search may find a weaker cut. Our energies of semiconductors' boundaries have no lab check, as we found no usable measurement in Si or Ge."}], "members": [{"member": "21.8°, Σ21 (111) twist boundary", "r²SCAN": 0.16}, {"member": "27.8°, Σ13 (111) twist boundary", "r²SCAN": 0.12}, {"member": "32.2°, Σ39 (111) twist boundary", "r²SCAN": 0.12}, {"member": "38.2°, Σ7 (111) twist boundary", "note": "The grains are distorted even in their middles (an atom's neighbours lie up to 0.13 Å from their places), so the two boundaries interact. ", "r²SCAN": 0.16}, {"member": "60°, Σ3 (111)[1-10] symmetric tilt boundary", "r²SCAN": 0.02}]}]}